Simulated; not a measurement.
{"material": "P2₁/m HfS₃(001) on P4mm BaTiO₃(110)", "family": "junctions of semiconductors and insulators", "design": {"substrate": "BaTiO3", "film": "HfS3", "fit": 1}, "method": "One abrupt interface between two stoichiometric slabs in vacuum, at 0 K, with the film strained to the substrate. Indices are on the axes of each space group's standard setting. Each crystal was relaxed beforehand in r²SCAN+rVV10 in VASP. The learned potential PET-MAD ranked its faces and endings, and with D3 chose the arrangement, and but for magnetic metals and some other magnets set the film's thinning and inner displacements and each slab's far face, which DFT holds as they are. r²SCAN+rVV10 in our DFT code (PAW, 480 eV, dipole correction) relaxed up to 6 Å on each side of the interface, and the same atoms of each slab alone, for up to three pairs of endings. The values are those of the pair with the highest work of separation less the cost of its two cuts, which is the potential's less what the bare slabs gain in DFT. Band edges are those of the unstrained bulk crystals in HSE06, plus any spin–orbit shift from r²SCAN in VASP, lined up by the atoms' potentials in each slab's middle, and followed to the interface along any field there.", "check_against_measurements": {"summary": "The valence offsets were compared with published measurements on 103 pairs, whatever face was measured, and the conduction offsets on 40, many of them derived from measured gaps. They were 0.91 and 0.93 eV off (root mean square). Half of the valence offsets were within 0.38 eV, but 19 missed by over 1 eV, and the worst by 3.9 eV. Sorted afterwards, those with a face that is said to be made neutral by a partly filled plane, or with a warning of a field, did no better than predicting no change, and those with a gap of over 6 eV were about 1.2 eV off. The work and the dipole are unchecked. About a fifth of the library was added after this comparison: most of its magnets, ordered alloys and semimetals, every crystal of over 24 atoms, and those with Pr, Nd or a noble gas.", "properties": {"valence offset": {"bar": "missed, with a mean error in a change of 0.92 eV, against a bar of 0.35 and 1.76 for predicting no change", "least_change_taken_as_resolved": "0.95 eV"}, "conduction offset": {"bar": "missed, with a mean error in a change of 0.70 eV, against a bar of 0.35 and 1.42 for predicting no change", "least_change_taken_as_resolved": "0.95 eV"}}}, "warnings": ["Nothing tests how far the two crystals would react in time, or whether this interface could be grown. Other faces, endings or oxygen contents can give very different values."], "caution": "Some of these results are doubtful; see the notes after them.", "substrate": {"formula": "BaTiO3", "space_group": "P4mm", "lattice_lengths_A": [3.976, 3.976, 4.038], "face": "(110)", "cells_in_the_ending": 1, "outer_planes_before_relaxing": "O, BaTiO at 1.4 Å, O₂ at 2.8 Å (the cut goes through a plane of O₂, and leaves it partly filled, with O)", "on_the_relaxed_bare_face": "each element's outermost atom lies at a depth of 0.0 Å for O, 1.0 Å for Ba and 1.2 Å for Ti", "hse06_gap_eV": 3.28, "r2scan_rvv10_gap_without_spin_orbit_coupling_eV": 2.21, "spin_orbit_coupling_included": true, "bare_ionisation_energy_eV": 6.91, "bare_electron_affinity_eV": 3.63}, "film": {"formula": "HfS3", "space_group": "P2_1/m", "lattice_lengths_A": [5.096, 3.591, 8.996], "face": "(001)", "cells_in_the_ending": 1, "outer_planes_before_relaxing": "S₂, Hf at 1.6 Å, S at 2.5 Å", "on_the_relaxed_bare_face": "each element's outermost atom lies at a depth of 0.0 Å for S and 1.6 Å for Hf", "note": "The lattice lengths are the unstrained crystal's, and the bare levels the strained film's.", "hse06_gap_eV": 1.94, "r2scan_rvv10_gap_without_spin_orbit_coupling_eV": 1.41, "spin_orbit_coupling_included": true, "bare_ionisation_energy_eV": 6.4, "bare_electron_affinity_eV": 4.46}, "fit": "4 cells of HfS₃(001) on 3 of BaTiO₃(110), with [010] along [1-11], in 68.1 Å² and 201 atoms; the film is strained by −2.8% and −4.2% in the plane and +2.5% along its normal", "values": {"valence_offset_eV": 0.47, "conduction_offset_eV": -0.87, "work_of_separation_J_per_m2": 0.33, "shortest_distance_across_A": 2.78, "interface_dipole_eV": -0.04, "alignment": "straddling (type I), with the lower conduction edge in HfS₃ and the higher valence edge in HfS₃"}, "standard_errors": {}, "definitions": {"valence_offset_eV": "The film's valence edge less the substrate's.", "conduction_offset_eV": "The film's conduction edge less the substrate's.", "work_of_separation_J_per_m2": "The energy to part the interface into two relaxed slabs, with the film still strained.", "shortest_distance_across_A": "The shortest distance between an atom of the substrate and one of the film.", "interface_dipole_eV": "How far joining raises the film's levels against the substrate's, from where a common vacuum level puts them."}, "search": ["the learned potential PET-MAD, with D3's dispersion, relaxed 32 placings, and has a work of separation of 0.42 J/m² for this one", "BaTiO₃ ends, before relaxing and in one cell of its face, in O, BaTiO at 1.4 Å, O₂ at 2.8 Å (the cut goes through a plane of O₂, and leaves it partly filled, with O)", "HfS₃ ends, before relaxing and in one cell of its face, in S₂, Hf at 1.6 Å, S at 2.5 Å"], "other_endings": [], "bonding": "shortest distance across 2.78 Å (S–O, the film's atom first); contacts within 1.17 times their covalent radii and 0.7 Å of both atoms' shortest: S–Ba 2.9 per nm² at 3.53–3.73 Å", "structure": {"cell_A": [[4.038, 5.623, 0.0], [-8.076, 5.623, 0.0], [0.0, 0.0, 60.48]], "symbols": "O Ba Ti O O O Ba Ti O O O Ba Ti O O O Ba Ti O O O Ba Ti O O O Ba Ti O O O Ba Ti O O O Ba Ti O O O Ba Ti O O O Ba Ti O O O Ba Ti O O O Ba Ti O O O Ba Ti O O O Ba Ti O O O Ba Ti O O O Ba Ti O O O Ba Ti O O O Ba Ti O O O Ba Ti O O O Ba Ti O O O Ba Ti O O S S Hf S S Hf S S S S Hf S S Hf S S S S Hf S S Hf S S S S Hf S S Hf S S S S Hf S S Hf S S S S Hf S S Hf S S S S Hf S S Hf S S S S Hf S S Hf S S S S Hf S S Hf S S S S Hf S S Hf S S S S Hf S S Hf S S S S Hf S S Hf S S", "substrate_atoms": 105, "positions_from_the_learned_potential_A": [[-2.06, 7.02, 7.25], [-4.04, 5.62, 8.27], [-1.98, 8.22, 8.51], [-4.11, 2.93, 8.43], [-6.12, 4.35, 9.75], [-2.05, 7.08, 9.92], [-4.02, 8.41, 11.27], [-1.93, 5.54, 11.22], [-0.09, 5.61, 11.22], [-2.06, 7.03, 12.65], [-2.06, 9.84, 12.65], [-4.03, 5.62, 14.06], [-1.95, 8.43, 14.06], [-0.08, 8.43, 14.06], [-2.06, 9.84, 15.46], [-2.06, 7.03, 15.46], [-4.03, 8.43, 16.87], [-1.95, 5.62, 16.87], [-0.08, 5.62, 16.87], [-2.06, 7.03, 18.27], [-2.06, 9.84, 18.27], [-4.03, 5.62, 19.68], [-1.95, 8.43, 19.68], [-0.08, 8.43, 19.68], [-2.06, 9.87, 21.12], [-2.07, 7.07, 21.03], [-4.03, 8.44, 22.45], [-1.94, 5.56, 22.53], [-0.1, 5.64, 22.51], [-2.05, 7.14, 23.74], [-6.12, 4.41, 24.0], [-4.06, 5.62, 25.57], [-1.99, 8.24, 25.18], [-4.11, 2.94, 25.28], [-2.06, 6.98, 26.38], [-6.1, 7.02, 7.25], [-4.04, 11.24, 8.27], [-6.02, 8.22, 8.51], [-4.11, 8.55, 8.43], [1.96, 4.35, 9.75], [-6.09, 7.08, 9.92], [0.02, 2.79, 11.27], [-5.97, 5.54, 11.22], [-4.13, 5.61, 11.22], [-6.1, 7.03, 12.65], [1.97, 4.22, 12.65], [-8.06, 5.62, 14.06], [-5.99, 8.43, 14.06], [-4.12, 8.43, 14.06], [1.97, 4.22, 15.46], [-6.1, 7.03, 15.46], [0.01, 2.81, 16.87], [-5.99, 5.62, 16.87], [-4.12, 5.62, 16.87], [-6.1, 7.03, 18.27], [1.97, 4.22, 18.27], [-8.06, 5.62, 19.68], [-5.99, 8.43, 19.68], [-4.12, 8.43, 19.68], [1.98, 4.24, 21.12], [-6.11, 7.08, 21.04], [0.02, 2.81, 22.46], [-5.97, 5.56, 22.54], [-4.13, 5.65, 22.5], [-6.07, 7.13, 23.8], [1.97, 4.4, 24.01], [-8.06, 5.64, 25.72], [-5.99, 8.28, 25.2], [-4.07, 8.58, 25.28], [-6.07, 7.12, 26.49], [1.97, 7.02, 7.25], [-0.0, 5.62, 8.27], [-1.98, 2.59, 8.51], [-0.07, 2.93, 8.43], [-2.08, 4.35, 9.75], [-2.05, 1.46, 9.92], [0.02, 8.41, 11.27], [2.1, 5.54, 11.22], [3.95, 5.61, 11.22], [1.97, 7.03, 12.65], [-2.06, 4.22, 12.65], [0.01, 5.62, 14.06], [-1.95, 2.81, 14.06], [-0.08, 2.81, 14.06], [-2.06, 4.22, 15.46], [1.97, 7.03, 15.46], [-4.03, 2.81, 16.87], [2.09, 5.62, 16.87], [3.95, 5.62, 16.87], [1.97, 7.03, 18.27], [-2.06, 4.22, 18.27], [0.01, 5.62, 19.68], [-1.95, 2.81, 19.68], [-0.08, 2.81, 19.68], [-2.06, 4.24, 21.11], [-2.07, 1.45, 21.04], [-4.03, 2.81, 22.45], [2.12, 5.57, 22.53], [3.95, 5.65, 22.51], [-2.07, 1.51, 23.76], [-2.1, 4.4, 23.99], [-0.02, 5.6, 25.49], [-2.0, 2.6, 25.2], [-0.11, 2.92, 25.29], [1.95, 6.97, 26.41], [1.42, 6.76, 53.22], [-0.93, 8.36, 53.23], [-4.8, 4.74, 51.63], [-2.78, 3.33, 50.7], [-1.77, 8.96, 49.74], [0.25, 7.55, 48.82], [-3.62, 3.95, 47.23], [-1.94, 2.73, 47.22], [-1.67, 8.93, 44.09], [0.01, 7.7, 44.11], [-3.86, 4.09, 42.51], [-1.84, 2.68, 41.57], [-0.83, 8.31, 40.61], [1.18, 6.9, 39.68], [-2.69, 3.3, 38.09], [-5.05, 4.89, 38.08], [-0.74, 8.28, 34.96], [0.94, 7.05, 34.97], [-2.92, 3.44, 33.37], [-4.94, 4.84, 32.44], [0.11, 7.66, 31.48], [-1.93, 9.05, 30.58], [-1.8, 2.71, 29.06], [-4.17, 4.29, 28.83], [-2.61, 9.57, 53.22], [3.1, 5.54, 53.23], [-0.76, 1.93, 51.63], [-6.82, 6.15, 50.7], [2.27, 6.15, 49.74], [-3.79, 10.36, 48.82], [0.42, 1.14, 47.23], [-5.98, 5.54, 47.22], [2.37, 6.12, 44.09], [-4.03, 10.52, 44.11], [0.18, 1.28, 42.51], [-5.88, 5.5, 41.57], [3.21, 5.5, 40.61], [-2.85, 9.71, 39.68], [-6.72, 6.11, 38.09], [-1.01, 2.08, 38.08], [3.3, 5.47, 34.96], [-3.1, 9.87, 34.97], [-6.96, 6.25, 33.37], [-0.89, 2.04, 32.42], [-3.94, 10.47, 31.47], [2.13, 6.27, 30.53], [-5.88, 5.47, 29.06], [-0.12, 1.51, 28.88], [-0.6, 3.95, 53.22], [-2.95, 5.54, 53.23], [-2.78, 7.55, 51.63], [-0.76, 6.15, 50.7], [-3.79, 6.15, 49.74], [-1.77, 4.74, 48.82], [-1.6, 6.76, 47.23], [0.08, 5.54, 47.22], [-3.69, 6.12, 44.09], [-2.01, 4.89, 44.11], [-1.84, 6.9, 42.51], [0.18, 5.5, 41.57], [-2.85, 5.5, 40.61], [-0.84, 4.09, 39.68], [-0.67, 6.11, 38.09], [-3.03, 7.7, 38.08], [-2.76, 5.47, 34.96], [-1.08, 4.24, 34.97], [-0.91, 6.25, 33.37], [-2.94, 7.65, 32.45], [-1.92, 4.84, 31.49], [-3.95, 6.25, 30.56], [0.3, 5.43, 28.88], [-2.01, 7.0, 29.15], [-4.63, 6.76, 53.22], [1.09, 2.73, 53.23], [1.26, 4.74, 51.63], [-4.8, 8.96, 50.7], [0.25, 3.33, 49.74], [-5.81, 7.55, 48.82], [2.44, 3.95, 47.23], [-3.96, 8.35, 47.22], [0.35, 3.31, 44.09], [-6.05, 7.7, 44.11], [2.2, 4.09, 42.51], [-3.86, 8.31, 41.57], [1.19, 2.69, 40.61], [-4.87, 6.9, 39.68], [-4.7, 8.92, 38.09], [1.01, 4.89, 38.08], [1.28, 2.66, 34.96], [-5.12, 7.05, 34.97], [-4.94, 9.07, 33.37], [1.12, 4.86, 32.42], [-5.95, 7.66, 31.47], [0.12, 3.45, 30.55], [-3.68, 8.18, 28.86], [2.01, 4.24, 28.93]], "relaxed_positions_A": [[-2.06, 7.02, 7.25], [-4.04, 5.62, 8.27], [-1.98, 8.22, 8.51], [-4.11, 2.93, 8.43], [-6.12, 4.35, 9.75], [-2.05, 7.08, 9.92], [-4.02, 8.41, 11.27], [-1.93, 5.54, 11.22], [-0.09, 5.61, 11.22], [-2.06, 7.03, 12.65], [-2.06, 9.84, 12.65], [-4.03, 5.62, 14.06], [-1.95, 8.43, 14.06], [-0.08, 8.43, 14.06], [-2.06, 9.84, 15.46], [-2.06, 7.03, 15.46], [-4.03, 8.43, 16.87], [-1.95, 5.62, 16.87], [-0.08, 5.62, 16.87], [-2.06, 7.03, 18.27], [-2.06, 9.84, 18.27], [-4.03, 5.62, 19.68], [-1.95, 8.43, 19.68], [-0.08, 8.43, 19.68], [-2.06, 9.87, 21.12], [-2.07, 7.07, 21.05], [-4.03, 8.45, 22.47], [-1.94, 5.57, 22.5], [-0.09, 5.66, 22.51], [-2.06, 7.14, 23.78], [-6.11, 4.41, 23.99], [-4.05, 5.66, 25.45], [-2.0, 8.27, 25.19], [-4.1, 2.96, 25.28], [-2.07, 7.03, 26.43], [-6.1, 7.02, 7.25], [-4.04, 11.24, 8.27], [-6.02, 8.22, 8.51], [-4.11, 8.55, 8.43], [1.96, 4.35, 9.75], [-6.09, 7.08, 9.92], [0.02, 2.79, 11.27], [-5.97, 5.54, 11.22], [-4.13, 5.61, 11.22], [-6.1, 7.03, 12.65], [1.97, 4.22, 12.65], [-8.06, 5.62, 14.06], [-5.99, 8.43, 14.06], [-4.12, 8.43, 14.06], [1.97, 4.22, 15.46], [-6.1, 7.03, 15.46], [0.01, 2.81, 16.87], [-5.99, 5.62, 16.87], [-4.12, 5.62, 16.87], [-6.1, 7.03, 18.27], [1.97, 4.22, 18.27], [-8.06, 5.62, 19.68], [-5.99, 8.43, 19.68], [-4.12, 8.43, 19.68], [1.98, 4.25, 21.12], [-6.11, 7.08, 21.06], [0.01, 2.83, 22.48], [-5.98, 5.58, 22.51], [-4.13, 5.66, 22.51], [-6.09, 7.14, 23.82], [1.96, 4.41, 24.0], [-8.07, 5.67, 25.5], [-6.02, 8.28, 25.22], [-4.09, 8.6, 25.28], [-6.07, 7.09, 26.48], [1.97, 7.02, 7.25], [-0.0, 5.62, 8.27], [-1.98, 2.59, 8.51], [-0.07, 2.93, 8.43], [-2.08, 4.35, 9.75], [-2.05, 1.46, 9.92], [0.02, 8.41, 11.27], [2.1, 5.54, 11.22], [3.95, 5.61, 11.22], [1.97, 7.03, 12.65], [-2.06, 4.22, 12.65], [0.01, 5.62, 14.06], [-1.95, 2.81, 14.06], [-0.08, 2.81, 14.06], [-2.06, 4.22, 15.46], [1.97, 7.03, 15.46], [-4.03, 2.81, 16.87], [2.09, 5.62, 16.87], [3.95, 5.62, 16.87], [1.97, 7.03, 18.27], [-2.06, 4.22, 18.27], [0.01, 5.62, 19.68], [-1.95, 2.81, 19.68], [-0.08, 2.81, 19.68], [-2.06, 4.24, 21.12], [-2.07, 1.45, 21.06], [-4.03, 2.83, 22.46], [2.1, 5.58, 22.51], [3.95, 5.66, 22.52], [-2.06, 1.52, 23.79], [-2.08, 4.4, 23.98], [-0.02, 5.65, 25.45], [-2.01, 2.63, 25.21], [-0.08, 2.95, 25.3], [1.96, 7.01, 26.44], [1.4, 6.78, 53.32], [-0.95, 8.38, 53.34], [-4.82, 4.76, 51.74], [-2.8, 3.35, 50.81], [-1.79, 8.98, 49.85], [0.23, 7.57, 48.92], [-3.64, 3.97, 47.33], [-1.96, 2.75, 47.33], [-1.69, 8.95, 44.2], [-0.02, 7.72, 44.21], [-3.88, 4.11, 42.62], [-1.86, 2.7, 41.68], [-0.85, 8.33, 40.72], [1.16, 6.92, 39.78], [-2.71, 3.32, 38.19], [-5.07, 4.91, 38.19], [-0.76, 8.3, 35.06], [0.92, 7.07, 35.07], [-2.94, 3.46, 33.48], [-4.96, 4.86, 32.54], [0.09, 7.68, 31.58], [-1.94, 9.07, 30.65], [-1.83, 2.72, 29.12], [-4.19, 4.31, 28.92], [-2.64, 9.59, 53.32], [3.08, 5.56, 53.34], [-0.78, 1.95, 51.74], [-6.84, 6.17, 50.81], [2.25, 6.17, 49.85], [-3.81, 10.38, 48.92], [0.4, 1.16, 47.33], [-6.0, 5.56, 47.33], [2.35, 6.14, 44.2], [-4.05, 10.53, 44.21], [0.16, 1.3, 42.62], [-5.9, 5.52, 41.68], [3.19, 5.52, 40.72], [-2.88, 9.73, 39.78], [-6.74, 6.13, 38.19], [-1.03, 2.1, 38.19], [3.28, 5.49, 35.06], [-3.12, 9.88, 35.07], [-6.98, 6.27, 33.48], [-0.92, 2.06, 32.53], [-3.96, 10.49, 31.57], [2.11, 6.29, 30.61], [-5.89, 5.5, 29.14], [-0.14, 1.51, 28.95], [-0.62, 3.97, 53.32], [-2.97, 5.56, 53.34], [-2.8, 7.57, 51.74], [-0.78, 6.17, 50.81], [-3.81, 6.17, 49.85], [-1.79, 4.76, 48.92], [-1.62, 6.78, 47.33], [0.05, 5.56, 47.33], [-3.71, 6.14, 44.2], [-2.03, 4.91, 44.21], [-1.86, 6.92, 42.62], [0.16, 5.52, 41.68], [-2.87, 5.52, 40.72], [-0.86, 4.11, 39.78], [-0.69, 6.13, 38.19], [-3.05, 7.72, 38.19], [-2.78, 5.49, 35.06], [-1.1, 4.26, 35.07], [-0.93, 6.27, 33.48], [-2.96, 7.68, 32.55], [-1.93, 4.86, 31.58], [-3.96, 6.27, 30.64], [0.29, 5.45, 28.96], [-2.02, 7.02, 29.21], [-4.65, 6.78, 53.32], [1.06, 2.75, 53.34], [1.24, 4.76, 51.74], [-4.82, 8.98, 50.81], [0.23, 3.35, 49.85], [-5.83, 7.57, 48.92], [2.42, 3.97, 47.33], [-3.98, 8.37, 47.33], [0.33, 3.32, 44.2], [-6.07, 7.72, 44.21], [2.18, 4.11, 42.62], [-3.88, 8.33, 41.68], [1.17, 2.71, 40.72], [-4.89, 6.92, 39.78], [-4.73, 8.94, 38.19], [0.99, 4.91, 38.19], [1.26, 2.67, 35.06], [-5.14, 7.07, 35.07], [-4.96, 9.08, 33.48], [1.09, 4.87, 32.52], [-5.97, 7.68, 31.57], [0.09, 3.46, 30.62], [-3.71, 8.21, 28.94], [2.0, 4.24, 29.05]], "largest_force_eV_per_A": 0.069}, "notes_on_the_results": {"warnings": ["BaTiO₃'s bare levels, and so the dipole, are those of its partly filled plane, and may be far from a real surface's. So may the line-up, where the crystals hardly bond.", "In the slab of HfS₃, the elements' potentials have shifted from the bulk's by amounts that differ by 0.28 eV, and their mean places its edges."]}, "run_times": ["structure search with the learned potential PET-MAD and D3 (201 atoms): 472 s on 16 vCPUs (AMD EPYC).", "r²SCAN+rVV10 potentials and edges of a bulk crystal in our DFT code, 2 runs (5 to 8 atoms): 7 s each on 16 vCPUs (Intel Xeon).", "HSE06 band edges of a bulk crystal in our DFT code, 2 runs (5 to 8 atoms): 13 to 14 s each on 16 vCPUs (Intel Xeon).", "r²SCAN+rVV10 relaxation of a slab in our DFT code, 3 runs (96 to 201 atoms): 61 to 1,371 s each on 16 vCPUs (AMD EPYC, Intel Xeon).", "r²SCAN+rVV10 single point of a slab in our DFT code, 3 runs (96 to 201 atoms): 67 to 432 s each on 16 vCPUs (AMD EPYC)."]}